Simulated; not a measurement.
{"formula": "Fr3Sb", "space_group": "Fm-3m", "property": "effective masses", "method": {"name": "r²SCAN+rVV10 without spin–orbit coupling or phonons, as the bare bands' conductivity masses, averaged over each edge's carriers at 300 K", "program": "The DFT code and BoltzTraP2 26.3.1", "known_error": "In our tests against HSE06 with spin–orbit coupling, r²SCAN's mean masses were 8% off for the electrons of 12 semiconductors and 13% off for the holes of nine, which were mostly too light."}, "notes": ["The distance to the next band is the least at one k-point, among the states within 0.1 eV of the edge.", "Spin–orbit coupling on its heavy atoms can change the masses markedly.", "Spin–orbit coupling splits a degenerate valence top, and in our tests on nine cubic crystals made the holes' density-of-states mass 1.8 times lighter.", "The remaining notes are on the crystal's structure and ground state.", "Nearly all the compounds of Fr from which the hull is built are copies of like elements' compounds, so a missing competing phase is likelier than usual.", "Without spin–orbit coupling, a narrow gap in r²SCAN+rVV10 of a compound of Sb, Te, Hg or Tl can be too wide as well as too narrow."], "values": {"electron_mass_mₑ": 0.13, "electron_density_of_states_mass_mₑ": 0.12, "effective_density_of_conduction_states_at_300_K_per_cm3": 1e+18, "conduction_bottom_at": "Γ", "distance_to_the_next_conduction_band_eV": 0.68, "hole_mass_mₑ": 0.89, "hole_density_of_states_mass_mₑ": 2.9, "effective_density_of_valence_states_at_300_K_per_cm3": 1.2e+20, "valence_top_at": "X", "distance_to_the_next_valence_band_eV": 0.0}, "structure": {"cell": {"a": 9.302}, "sites": [["Fr", "4a", 0, 0, 0], ["Fr", "8c", 0.25, 0.25, 0.25], ["Sb", "4b", 0.5, 0.5, 0.5]], "relaxed_in": "r²SCAN+rVV10", "starting_structure": "a guess, made by putting other elements into another crystal's structure, with its cell estimated from like compounds, by learned potentials and a fit to DFT's volumes"}, "ground_state": {"method": "r²SCAN+rVV10", "program": "dft", "energy_above_hull_meV_per_atom": 0, "magnetic_order": "none"}, "notes_on_the_results": {"notes": ["Two bands meet at the valence top, to within 5 meV."]}, "run_times": {"this_property": ["r²SCAN+rVV10 single point with band energies, 4 runs (4 atoms, 5×5×5 k-mesh): from 14 s (bands at 24 k-points) to 23 s (bands at 106 k-points) on 4 vCPUs (Intel Xeon), summing to 72 s.", "r²SCAN+rVV10 single point with band energies, 2 runs (4 atoms, 5×5×5 k-mesh, bands at 320 k-points): 19 to 26 s each on 16 vCPUs (Intel Xeon).", "BoltzTraP2, band interpolation and Boltzmann transport (4 atoms, 4 bands, 203 irreducible k-points): 8 s on 4 vCPUs (AMD EPYC).", "Together these used 17 vCPU-minutes."]}}